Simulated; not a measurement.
{"property": "local vibrational modes of a defect", "host": "θ-Al₂O₃", "formula": "Al2O3", "defect": "N on a site of O paired with a vacancy of Al", "symbol": "N_O–v_Al", "charge": "+4", "space_group_of_the_host": "C2/m", "series": ["Local modes of N on a site of O paired with another defect, in θ-Al₂O₃", "Local modes of N_O–v_Al in θ-Al₂O₃, by charge", "Local modes of N_O–v_Al(+4) across hosts"], "method": "Every value is calculated by DFT, and not measured, in the plane-wave PAW program VASP 6.6.1, and is in the meta-GGA r²SCAN unless it's under another method's name. The cell has 190 sites, on the lattice of r²SCAN in our DFT code, with one mean-value k-point, a cutoff of 500 eV and the PAW files Al, N_GW_new and O_GW_new. Its charge has a uniform background, and its forces no correction for that. Each run began with a rough one in PBEsol, from neutral atoms, whose mismatch in charge can set off a BRMIX warning there. The form and spin that it starts from were the lowest at this charge in HSE06, in a search of many sites, shapes and spins in our DFT code, on an earlier build, in which this charge is stable for some Fermi levels. That leaves out states whose carrier spreads into the host's bands. Such a search misses a lower form in about 4% of cases. r²SCAN relaxed that start, and moved the light atom (N#1) by ±0.02 Å along three axes. The other force constants began as the perfect supercell's in r²SCAN, with guessed springs for new bonds. Those that a local mode needs were then calculated, by further moves along it, until at least 95% of it lay along calculated moves. That analysis is by our own code. To compare methods, r²SCAN, the screened hybrid HSE06 and the GGAs PBEsol and RPBE were each set to relax the defect in a cell of 100 sites with one k-point, and to move it there along the highest of those modes, up to three (only the highest of a degenerate set), allowing for a small change in their shape. All keep that one lattice. Each method's own would change its values. There is no dispersion term, spin–orbit coupling, temperature or zero-point expansion of the lattice.", "lab_check": "For modes of heavier atoms, r²SCAN passed a check against 45 measured lines in semiconductors, with none in an oxide. It found no mode for one. Its harmonic values of the rest were 2.0% off on average and 9% at worst, and its changes between defects in one host were 8% off, with the right sign in 269 of the 270 that were over 3%. HSE06 was about 2% off, and PBEsol and RPBE 3 to 4% too low. Over both H and heavier atoms, 45 isotope shifts were 4.6% off. Most of the measured lines were read in abstracts, reviews and tables, and no mode in a gap of the host's bands was among them.", "known_error": "Most defects' modes in such crystals differ by under 3% between this cell and a smaller one. But among those for which the smaller was given up, as here, they differed by up to 15%, and no cell larger than this one was tried. Harder PAW files at 950 eV changed 115 defects' modes by 0.5% on average and 7% at most. Moving every atom changed three defects' by at most 0.2%. A mode near a band's edge can count as local in one cell and not in another, and one can be missed if it's weakly localised, above all in a gap, or if it lies mostly on a displaced neighbour. Under 1,000 cm⁻¹ HSE06's values, which come from its forces, are now and then rough. ", "definitions": "A local mode here lies outside the perfect crystal's phonon bands (over 1% above their top, or in a gap and 2.5% clear of them), and has at least 30% of its kinetic energy on the light atoms and their neighbours. The defect's other atoms may have modes of their own, which are given apart, and only where they were calculated and lie over 2% above the bands. The point group is that of the atoms within about 3 Å of the defect, to 0.05 Å. Modes that it makes degenerate are given as one, at their mean, since the cell's shape and its k-points can split them, and can lower the point group too. Wavenumbers are harmonic unless they're called anharmonic, and are for each element's commonest isotope. Whether a mode shows in infrared absorption or Raman scattering isn't calculated. A light atom's force constants and own wavenumbers are with every other atom held, along its three principal axes, and aren't lines of a spectrum. Its quartiles are those of the wavenumbers among which its kinetic energy along that axis is shared once all atoms move. Inside the host's bands these are rough, since they rest mostly on the perfect crystal's force constants, and are no sharp lines. A small v is a vacancy.", "notes": ["In the search this charge was not stable in r²SCAN, so it may not occur in equilibrium.", "In the search r²SCAN preferred a somewhat different structure, so in r²SCAN this one may be metastable.", "The defect's name may not fit its relaxed structure. The values are those of the structure that is given.", "A smaller cell, of 100 sites, was tried first and given up. A light atom's bond came out 4.1% off the search's."], "structure_in_r²SCAN": {"shape": "One N lies 0.41 Å from a 4-fold site of Al, with 3 O at 1.25 Å. A 3-fold site of O is empty, 2.13 Å from the N. Of the host's other atoms, these have drawn apart: O–Al from 1.87 to 2.66 Å and O–Al from 1.87 to 2.66 Å.", "point_group": "Cs", "atoms_Å": {"N#1": "0.000 0.000 0.000", "O#2": "-1.000 -0.005 0.742", "O#3": "0.527 1.073 -0.372", "O#4": "0.534 -1.068 -0.379"}, "largest_force_left_eV/Å": 0.005}, "electrons_in_r²SCAN": {"net_spin_μB": 0, "least_gap_within_one_spin_at_the_k_point_eV": 1.23, "energies_of_other_net_spins_above_it_unrelaxed_with_100_sites_and_one_k_point_eV": {"2 μB": 2.38}}, "top_of_the_host's_phonon_bands_in_r²SCAN": "955 cm⁻¹, from the force constants of a perfect cell of 190 sites. Those lack the long-range field of the longest longitudinal optical waves, which may lie higher, or in a gap. Without that field a gap among the optical bands can also close, and a mode in it then isn't listed.", "local_modes": [{"r²SCAN_wavenumber_cm⁻¹": 1430, "degeneracy": 1, "lies": "50% above the host's phonon bands", "shares_of_its_kinetic_energy": {"N#1": 0.71, "O#3": 0.17, "O#4": 0.05, "O#2": 0.05}, "moves_for_a_longest_of_1": {"N#1": "-0.39 -0.88 0.27", "O#2": "0.18 0.09 -0.13", "O#3": "0.18 0.41 -0.13", "O#4": "-0.04 0.25 0.04"}, "changes_of_bonds_with_those_moves": {"N#1–O#2": -0.7, "N#1–O#3": 1.46, "N#1–O#4": -0.74}, "isotopes_in_r²SCAN": [{"change": "¹⁵N in place of ¹⁴N at N#1", "wavenumber_cm⁻¹": 1396, "shift_cm⁻¹": -34.1}, {"change": "¹⁸O in place of ¹⁶O at O#3", "wavenumber_cm⁻¹": 1417, "shift_cm⁻¹": -13.0}], "by_method_with_100_sites_and_one_k_point_cm⁻¹": {"r²SCAN": 1431, "HSE06": 1515, "PBEsol": 1408, "RPBE": 1371}, "methods'_range_as_%_of_their_mean": 10.0}, {"r²SCAN_wavenumber_cm⁻¹": 1427, "degeneracy": 1, "lies": "49% above the host's phonon bands", "shares_of_its_kinetic_energy": {"N#1": 0.71, "O#2": 0.14, "O#4": 0.12}, "moves_for_a_longest_of_1": {"N#1": "0.72 -0.48 -0.50", "O#2": "-0.34 0.05 0.24", "O#3": "-0.07 0.04 0.04", "O#4": "-0.19 0.32 0.13"}, "changes_of_bonds_with_those_moves": {"N#1–O#2": 1.3, "N#1–O#4": -1.26}, "isotopes_in_r²SCAN": [{"change": "¹⁵N in place of ¹⁴N at N#1", "wavenumber_cm⁻¹": 1393, "shift_cm⁻¹": -33.9}], "by_method_with_100_sites_and_one_k_point_cm⁻¹": {"r²SCAN": 1419, "HSE06": 1501, "PBEsol": 1401, "RPBE": 1382}, "methods'_range_as_%_of_their_mean": 8.3}, {"r²SCAN_wavenumber_cm⁻¹": 1099, "degeneracy": 1, "lies": "15% above the host's phonon bands", "motion": "It's mostly a motion of other atoms, with under a tenth of its kinetic energy on N#1.", "shares_of_its_kinetic_energy": {"O#4": 0.36, "O#3": 0.35, "O#2": 0.28}, "moves_for_a_longest_of_1": {"O#2": "-0.72 -0.01 0.53", "O#3": "0.31 0.91 -0.26", "O#4": "0.31 -0.91 -0.27"}, "changes_of_bonds_with_those_moves": {"N#1–O#2": 0.89, "N#1–O#3": 0.98, "N#1–O#4": 1.0}, "by_method_with_100_sites_and_one_k_point_cm⁻¹": {"r²SCAN": 1097, "HSE06": 1170, "PBEsol": 1075, "RPBE": 1051}, "methods'_range_as_%_of_their_mean": 10.8}], "light_atoms_in_r²SCAN": [{"atom": "N#1", "neighbours_Å": {"O#2": 1.246, "O#3": 1.252, "O#4": 1.253}, "principal_axes": [{"axis": "-0.18 -0.98 0.12", "force_constant_eV/Å²": 77.5, "own_wavenumber_cm⁻¹": 1227, "quartiles_cm⁻¹": [700, 1430, 1430]}, {"axis": "0.80 -0.21 -0.56", "force_constant_eV/Å²": 76.9, "own_wavenumber_cm⁻¹": 1222, "quartiles_cm⁻¹": [730, 1430, 1430]}, {"axis": "0.57 0.00 0.82", "force_constant_eV/Å²": 22.7, "own_wavenumber_cm⁻¹": 663, "quartiles_cm⁻¹": [520, 730, 750]}]}], "bonds_by_method_with_100_sites_and_one_k_point_Å": {"mean from N#1 to O#2, O#3 and O#4": {"r²SCAN": 1.251, "HSE06": 1.238, "PBEsol": 1.257, "RPBE": 1.263}}, "host_crystal": {"primitive_cell_Å": ["0.0000 2.9100 0.0000", "-1.3533 0.0000 5.4554", "5.9045 -1.4550 -0.0128"], "supercell_matrices": {"190 sites": [[4, -1, 0], [1, -1, -2], [3, 2, 1]], "100 sites": [[-2, 1, 1], [-3, -1, -1], [0, -2, 0]]}}, "run_times": ["r²SCAN relaxation, force constants and local modes, in VASP, in the small cell (99 atoms): 4,127 s on 16 vCPUs (AMD EPYC).", "r²SCAN relaxation, force constants and local modes, in VASP, in the main cell (189 atoms): 9,261 s on 16 vCPUs (AMD EPYC).", "r²SCAN relaxation and displacements, in VASP, in the small cell (99 atoms): 2,001 s on 16 vCPUs (AMD EPYC).", "HSE06 relaxation and displacements, in VASP, in the small cell (99 atoms): 2,554 s on 32 vCPUs (Intel Xeon).", "PBEsol relaxation and displacements, in VASP, in the small cell (99 atoms): 615 s on 16 vCPUs (Intel Xeon).", "RPBE relaxation and displacements, in VASP, in the small cell (99 atoms): 484 s on 16 vCPUs (AMD EPYC).", "r²SCAN single point at another spin, in VASP, in the small cell (99 atoms): 168 s on 16 vCPUs (AMD EPYC)."]}